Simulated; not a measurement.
{"series": "The size of Fe on a site of Si in crystals with a gap, at the charge +1", "what_changes": "the host", "about": "These values are gathered from the members' own records, and the series may have further members that aren't given here. A pair of members is compared in the methods that have both. The methods disagree on it if two put it in opposite orders, each by more than any stated margin, and it's otherwise too close to tell if one is within that margin. Signs are counted likewise. A percentage is null where the mean size is within the margin. Agreement between methods doesn't show that they're right.", "quantities": [{"quantity": "the relaxation volume with the Fermi level tied to the conduction band's edge, in Å³", "methods_and_checks": ["Plane-wave PAW DFT, from supercells' stresses, with each method on its own lattice. Against measurements, and as a share of their mean size, HSE06 missed the volumes of 12 dopants in Si, Ge, GaAs and diamond by 20% on average, the pressure shifts of 16 levels in Si, Ge, GaAs and InP by 19%, and the traceless dipoles of 6 defects in Si and diamond by 26%, with every clear sign right. Most of those levels' shifts are largely the band's own. No other host was checked, and so no oxide or nitride."], "members": [{"member": "3C-SiC", "HSE06": -0.2, "DD-r²SCAN": 0.0, "r²SCAN": -0.3}, {"member": "4H-SiC", "HSE06": 2.5, "DD-r²SCAN": 2.7, "r²SCAN": 2.0}, {"member": "silicon", "HSE06": -0.9, "DD-r²SCAN": -1.6, "r²SCAN": -2.4}, {"member": "α-quartz", "note": "This volume may depend on the supercell."}]}]}